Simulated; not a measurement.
{"series": "The (0001) films of Co (hcp), with F on the upper face", "what_changes": "the thickness", "about": "These values are gathered from the members' own records, and the series may have further members that aren't given here. A pair of members is compared in the methods that have both. The methods disagree on it if two put it in opposite orders, each by more than any stated margin, and it's otherwise too close to tell if one is within that margin. Signs are counted likewise. A percentage is null where the mean size is within the margin. Agreement between methods doesn't show that they're right.", "quantities": [{"quantity": "the ballistic conductance per area along [11-20], in 1/(fΩ m²)", "methods_and_checks": ["Plane-wave DFT in VASP, for perfect, free-standing cuts through the crystal, relaxed in PBEsol, and scaled to each other method's lattice. The cover has one atom in every 2 repeats of the bare film, or 9.6 per nm². It's perfectly ordered, so it changes the bands but scatters nothing. Its atoms lie 2.5 Å apart, in rows that are 4.3 Å apart and run at 60° to [11-20] and 30° to [1-100]. Sizes are nominal. The ballistic conductance counts the open channels at 300 K, and isn't a resistivity. It hasn't been checked against measurements."], "members": [{"member": "0.79 nm, of Co8F", "note": "A start with moments didn't settle or gave no result, so a lower magnetic state may be missed.", "PBEsol": 0.955, "r²SCAN": 0.792, "RPBE": 0.862}, {"member": "1.19 nm, of Co12F", "note": "Of the bare film. A start with moments didn't settle or gave no result, so a lower magnetic state may be missed.", "PBEsol": 0.913, "r²SCAN": 0.812, "RPBE": 0.84}], "agreement": {"margin": 0.03, "all methods": {"on_each_member's_sign": {"agree": 2, "disagree": 0}, "on_each_pair's_order": {"agree": 0, "disagree": 0, "too_close_to_tell": 1}}, "r²SCAN against PBEsol": {"on_each_member's_sign": {"agree": 2, "disagree": 0}, "on_each_pair's_order": {"agree": 0, "disagree": 0, "too_close_to_tell": 1}, "mean_difference": -0.132, "mean_absolute_difference_as_percent_of_the_mean_size": 14.1, "mean_absolute_difference_in_changes_between_members_as_percent_of_their_mean_size": 147.6}, "RPBE against PBEsol": {"on_each_member's_sign": {"agree": 2, "disagree": 0}, "on_each_pair's_order": {"agree": 0, "disagree": 0, "too_close_to_tell": 1}, "mean_difference": -0.083, "mean_absolute_difference_as_percent_of_the_mean_size": 8.9, "mean_absolute_difference_in_changes_between_members_as_percent_of_their_mean_size": 47.6}}}, {"quantity": "the ballistic conductance per area along [1-100], in 1/(fΩ m²)", "methods_and_checks": ["Plane-wave DFT in VASP, for perfect, free-standing cuts through the crystal, relaxed in PBEsol, and scaled to each other method's lattice. The cover has one atom in every 2 repeats of the bare film, or 9.6 per nm². It's perfectly ordered, so it changes the bands but scatters nothing. Its atoms lie 2.5 Å apart, in rows that are 4.3 Å apart and run at 60° to [11-20] and 30° to [1-100]. Sizes are nominal. The ballistic conductance counts the open channels at 300 K, and isn't a resistivity. It hasn't been checked against measurements."], "members": [{"member": "0.79 nm, of Co8F", "note": "A start with moments didn't settle or gave no result, so a lower magnetic state may be missed.", "PBEsol": 1.08, "r²SCAN": 0.893, "RPBE": 0.975}, {"member": "1.19 nm, of Co12F", "note": "Of the bare film. A start with moments didn't settle or gave no result, so a lower magnetic state may be missed.", "PBEsol": 1.02, "r²SCAN": 0.882, "RPBE": 0.953}], "agreement": {"margin": 0.03, "all methods": {"on_each_member's_sign": {"agree": 2, "disagree": 0}, "on_each_pair's_order": {"agree": 0, "disagree": 0, "too_close_to_tell": 1}}, "r²SCAN against PBEsol": {"on_each_member's_sign": {"agree": 2, "disagree": 0}, "on_each_pair's_order": {"agree": 0, "disagree": 0, "too_close_to_tell": 1}, "mean_difference": -0.163, "mean_absolute_difference_as_percent_of_the_mean_size": 15.5, "mean_absolute_difference_in_changes_between_members_as_percent_of_their_mean_size": 81.7}, "RPBE against PBEsol": {"on_each_member's_sign": {"agree": 2, "disagree": 0}, "on_each_pair's_order": {"agree": 0, "disagree": 0, "too_close_to_tell": 1}, "mean_difference": -0.086, "mean_absolute_difference_as_percent_of_the_mean_size": 8.2, "mean_absolute_difference_in_changes_between_members_as_percent_of_their_mean_size": 63.3}}}, {"quantity": "the adsorption energy over half a molecule, in eV", "methods_and_checks": ["Plane-wave DFT in VASP, for perfect, free-standing cuts through the crystal, relaxed in PBEsol, and scaled to each other method's lattice. The cover has one atom in every 2 repeats of the bare film, or 9.6 per nm². It's perfectly ordered, so it changes the bands but scatters nothing. Its atoms lie 2.5 Å apart, in rows that are 4.3 Å apart and run at 60° to [11-20] and 30° to [1-100]. Sizes are nominal. The ballistic conductance counts the open channels at 300 K, and isn't a resistivity. It hasn't been checked against measurements."], "members": [{"member": "0.79 nm, of Co8F", "note": "A start with moments didn't settle or gave no result, so a lower magnetic state may be missed.", "PBEsol": -3.07, "r²SCAN": -3.51, "RPBE": -2.79}, {"member": "1.19 nm, of Co12F", "note": "Of the bare film. A start with moments didn't settle or gave no result, so a lower magnetic state may be missed.", "PBEsol": -3.07, "r²SCAN": -3.5, "RPBE": -2.81}], "agreement": {"margin": 0.03, "all methods": {"on_each_member's_sign": {"agree": 2, "disagree": 0}, "on_each_pair's_order": {"agree": 0, "disagree": 0, "too_close_to_tell": 1}}, "r²SCAN against PBEsol": {"on_each_member's_sign": {"agree": 2, "disagree": 0}, "on_each_pair's_order": {"agree": 0, "disagree": 0, "too_close_to_tell": 1}, "mean_difference": -0.435, "mean_absolute_difference_as_percent_of_the_mean_size": 14.2, "mean_absolute_difference_in_changes_between_members_as_percent_of_their_mean_size": null}, "RPBE against PBEsol": {"on_each_member's_sign": {"agree": 2, "disagree": 0}, "on_each_pair's_order": {"agree": 0, "disagree": 0, "too_close_to_tell": 1}, "mean_difference": 0.27, "mean_absolute_difference_as_percent_of_the_mean_size": 8.8, "mean_absolute_difference_in_changes_between_members_as_percent_of_their_mean_size": null}}}]}